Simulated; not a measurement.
{"series": "Paramagnetic pairs with a vacancy of Si in SiGe, ordered as zinc blende (the real alloy is random), at the charge 0", "what_changes": "its partner (a small v is a vacancy)", "about": "These values are gathered from the members' own records, and the series may have further members that aren't given here. A pair of members is compared in the methods that have both. The methods disagree on it if two put it in opposite orders, each by more than any stated margin, and it's otherwise too close to tell if one is within that margin. Signs are counted likewise. A percentage is null where the mean size is within the margin. Agreement between methods doesn't show that they're right.", "quantities": [{"quantity": "the principal hyperfine coupling of ⁷³Ge, for the shell and along the axis where it's largest in HSE06, in MHz", "methods_and_checks": ["These are calculated by DFT in VASP, in HSE06, a dielectric-dependent PBE0, r²SCAN and PBEsol, all at HSE06's static structure, with no spin–orbit coupling. Even in the hybrids, a small isotropic part can be off by tens of per cent or more for that reason, as each record's tests on radicals show. Each cell has one k-point. For the same spin density a coupling goes as 1/S. Against measured couplings, HSE06's median error in size was 7% for nuclei other than transition-metal guests' own, which passed our check, and 39% for those, which missed it: d³ and d⁵ ions were too small, and the d⁷ and d⁸ ions of Co, Ni and Cu too large."], "members": [{"member": "B_Ge, S = 1/2", "HSE06": -197.0, "DD-PBE0": -167.0, "r²SCAN": -181.0, "PBEsol": -137.0}, {"member": "B_Si, S = 1/2", "note": "In PBEsol this coupling differs between the one k-point and a mesh by 13% of the larger.", "HSE06": -213.0, "DD-PBE0": -181.0, "r²SCAN": -194.0, "PBEsol": -153.0}, {"member": "Ga_Si, S = 1/2", "note": "In PBEsol this coupling differs between the one k-point and a mesh by 17% of the larger.", "HSE06": -180.0, "DD-PBE0": -140.0, "r²SCAN": -163.0, "PBEsol": -103.0}, {"member": "H_i, S = 1/2", "HSE06": -199.0, "DD-PBE0": -169.0, "r²SCAN": -182.0, "PBEsol": -143.0}, {"member": "P_Ge, S = 1/2", "HSE06": -213.0, "DD-PBE0": -182.0, "r²SCAN": -197.0, "PBEsol": -156.0}, {"member": "P_Si, S = 1/2", "note": "another state is close", "HSE06": -224.0, "DD-PBE0": -190.0, "r²SCAN": -204.0, "PBEsol": -161.0}, {"member": "Sn_Ge, S = 1", "note": "another state is close; its spin is spread widely", "HSE06": -65.6, "DD-PBE0": -54.4, "r²SCAN": -58.1, "PBEsol": -47.5}], "agreement": {"margin": 1.0, "all methods": {"on_each_member's_sign": {"agree": 7, "disagree": 0}, "on_each_pair's_order": {"agree": 19, "disagree": 0, "too_close_to_tell": 2}}, "DD-PBE0 against HSE06": {"on_each_member's_sign": {"agree": 7, "disagree": 0}, "on_each_pair's_order": {"agree": 20, "disagree": 0, "too_close_to_tell": 1}, "mean_difference": 29.7, "mean_absolute_difference_as_percent_of_the_mean_size": 16.1, "mean_absolute_difference_in_changes_between_members_as_percent_of_their_mean_size": 17.3}, "r²SCAN against HSE06": {"on_each_member's_sign": {"agree": 7, "disagree": 0}, "on_each_pair's_order": {"agree": 19, "disagree": 0, "too_close_to_tell": 2}, "mean_difference": 16.1, "mean_absolute_difference_as_percent_of_the_mean_size": 8.7, "mean_absolute_difference_in_changes_between_members_as_percent_of_their_mean_size": 8.0}, "PBEsol against HSE06": {"on_each_member's_sign": {"agree": 7, "disagree": 0}, "on_each_pair's_order": {"agree": 20, "disagree": 0, "too_close_to_tell": 1}, "mean_difference": 55.9, "mean_absolute_difference_as_percent_of_the_mean_size": 30.3, "mean_absolute_difference_in_changes_between_members_as_percent_of_their_mean_size": 34.8}}}, {"quantity": "the principal hyperfine coupling of ²⁹Si, for the shell and along the axis where it's largest in HSE06, in MHz", "methods_and_checks": ["These are calculated by DFT in VASP, in HSE06, a dielectric-dependent PBE0, r²SCAN and PBEsol, all at HSE06's static structure, with no spin–orbit coupling. Even in the hybrids, a small isotropic part can be off by tens of per cent or more for that reason, as each record's tests on radicals show. Each cell has one k-point. For the same spin density a coupling goes as 1/S. Against measured couplings, HSE06's median error in size was 7% for nuclei other than transition-metal guests' own, which passed our check, and 39% for those, which missed it: d³ and d⁵ ions were too small, and the d⁷ and d⁸ ions of Co, Ni and Cu too large."], "members": [{"member": "B_Ge, S = 1/2", "note": "In PBEsol this coupling differs between the one k-point and a mesh by 18% of the larger.", "HSE06": -27.7, "DD-PBE0": -26.0, "r²SCAN": -31.3, "PBEsol": -24.9}, {"member": "B_Si, S = 1/2", "note": "In PBEsol this coupling differs between the one k-point and a mesh by 17% of the larger.", "HSE06": -24.6, "DD-PBE0": -22.8, "r²SCAN": -28.2, "PBEsol": -21.6}, {"member": "Ga_Si, S = 1/2", "HSE06": -35.4, "DD-PBE0": -32.6, "r²SCAN": -39.1, "PBEsol": -29.3}, {"member": "H_i, S = 1/2", "note": "In PBEsol this coupling differs between the one k-point and a mesh by 21% of the larger.", "HSE06": -24.0, "DD-PBE0": -22.4, "r²SCAN": -27.3, "PBEsol": -21.2}, {"member": "P_Ge, S = 1/2", "note": "In PBEsol this coupling differs between the one k-point and a mesh by 21% of the larger.", "HSE06": -28.0, "DD-PBE0": -25.9, "r²SCAN": -31.5, "PBEsol": -24.2}, {"member": "P_Si, S = 1/2", "note": "another state is close. In PBEsol this coupling differs between the one k-point and a mesh by 32% of the larger.", "HSE06": -41.2, "DD-PBE0": -35.6, "r²SCAN": -45.0, "PBEsol": -29.1}, {"member": "Sn_Ge, S = 1", "note": "another state is close; its spin is spread widely. In PBEsol this coupling differs between the one k-point and a mesh by 24% of the larger.", "HSE06": -33.6, "DD-PBE0": -28.9, "r²SCAN": -35.3, "PBEsol": -25.2}], "agreement": {"margin": 1.0, "all methods": {"on_each_member's_sign": {"agree": 7, "disagree": 0}, "on_each_pair's_order": {"agree": 16, "disagree": 0, "too_close_to_tell": 5}}, "DD-PBE0 against HSE06": {"on_each_member's_sign": {"agree": 7, "disagree": 0}, "on_each_pair's_order": {"agree": 19, "disagree": 0, "too_close_to_tell": 2}, "mean_difference": 2.9, "mean_absolute_difference_as_percent_of_the_mean_size": 9.5, "mean_absolute_difference_in_changes_between_members_as_percent_of_their_mean_size": 24.0}, "r²SCAN against HSE06": {"on_each_member's_sign": {"agree": 7, "disagree": 0}, "on_each_pair's_order": {"agree": 19, "disagree": 0, "too_close_to_tell": 2}, "mean_difference": -3.31, "mean_absolute_difference_as_percent_of_the_mean_size": 10.8, "mean_absolute_difference_in_changes_between_members_as_percent_of_their_mean_size": 9.1}, "PBEsol against HSE06": {"on_each_member's_sign": {"agree": 7, "disagree": 0}, "on_each_pair's_order": {"agree": 16, "disagree": 0, "too_close_to_tell": 5}, "mean_difference": 5.57, "mean_absolute_difference_as_percent_of_the_mean_size": 18.2, "mean_absolute_difference_in_changes_between_members_as_percent_of_their_mean_size": 53.4}}}]}